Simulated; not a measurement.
{"formula": "K2EuP2S7", "space_group": "C2", "property": "Bader charges", "method": {"name": "r²SCAN+rVV10, with Bader's analysis of the density", "program": "our DFT code", "known_error": "In our tests on over 100 crystals, our DFT code's and VASP's mean charges of an element differed by 0.01 e in the median, and by about 0.3 e at most, in perchlorates, where our DFT code's match a calculation with all the electrons."}, "notes": ["Sites are numbered by element in the order of the structure's list, and are given only where an element's atoms differ by 0.05 e or more.", "A Bader charge is not an oxidation state: in a salt it's usually smaller, and in an alloy it also counts how the atoms share the space.", "Our own script averages the atoms' charges, and gives any maximum of the density on a bond between two like atoms of a non-metal or metalloid to those atoms.", "Electrons between the atoms, as in an electride, count as an atom's unless the density has a maximum there.", "The remaining notes are on the crystal's structure and ground state.", "r²SCAN can make the volume of a compound of divalent Eu 5% too small."], "caution": "The crystal's structure or ground state is in some doubt; see the notes after the results.", "values": {"mean_charges_e": {"K": 0.85, "Eu": 1.77, "P": 1.56, "S": -0.94}, "charges_of_unlike_sites_e": {"P1": 1.44, "P2": 1.69, "S1": -0.95, "S2": -0.95, "S3": -0.97, "S4": -0.92, "S5": -0.92, "S6": -0.92, "S7": -0.98}, "mean_basin_volumes_Å3": {"K": 21.5, "Eu": 18.2, "P": 10.1, "S": 31.5}}, "structure": {"cell": {"a": 22.533, "b": 6.652, "c": 8.557, "beta": 77.36}, "sites": [["K", "4c", 0.0296, 0.0137, 0.2256], ["K", "4c", 0.1961, 0, 0.641], ["Eu", "4c", 0.1553, 0.5012, 0.0532], ["P", "4c", 0.0309, 0.5143, 0.8797], ["P", "4c", 0.2001, 0.0406, 0.2329], ["S", "4c", 0.0222, 0.5119, 0.2794], ["S", "4c", 0.0817, 0.263, 0.8821], ["S", "4c", 0.0821, 0.7641, 0.8855], ["S", "4c", 0.15, 0.7902, 0.3085], ["S", "4c", 0.1539, 0.2795, 0.3475], ["S", "4c", 0.2169, 0.5129, 0.713], ["S", "4c", 0.2131, 0.0923, 0.9911]], "relaxed_in": "r²SCAN+rVV10", "starting_structure": "a guess, made by putting other elements into another crystal's structure, and relaxing or resizing it with learned potentials"}, "ground_state": {"method": "r²SCAN+rVV10", "program": "our DFT code", "energy_above_hull_meV_per_atom": 13, "magnetic_order": "ferromagnetic", "kind_of_order_is_decided_in_this_method": false}, "notes_on_the_results": {"notes": ["The basins leave out 4% of the cell, where the density is under 0.001 electrons per bohr³.", "The remaining notes are on the crystal's structure and ground state.", "The crystal's relaxation moved far from the starting structure.", "The magnetic order is undecided, since the lowest states are too close to rank with confidence.", "The ground state's Fermi level lies about 0.3 eV below a gap of about 2.5 eV, with 2 holes between them for every 24 atoms. r²SCAN puts europium's filled 4f states too high, which often closes a gap, and then makes its magnetic order unreliable. In that functional the crystal's electrons nearly fill whole bands, so the real one may well be a semiconductor.", "r²SCAN+rVV10 can choose the wrong magnetic order in a metal."]}, "run_times": {"this_property": ["Our DFT code, r²SCAN+rVV10 single point with Bader charges (24 atoms, 192 k-points, spin-polarised): 5.4 min on 16 vCPUs (Intel Xeon)."]}}